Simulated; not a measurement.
{"material": "ScNi2Ga", "structure_type": "space group Fm-3m", "space_group": "Fm-3m (225)", "method": "Plane-wave PAW DFT, on a perfect, fully ordered crystal. r²SCAN, PBEsol and RPBE each relaxed it at 0 K within its space group, and searched its primitive cell for a lower electronic or magnetic state. Each keeps its own lattice. The main method is r²SCAN, whose lattice and moments any further method takes, with no such search. Spin–orbit coupling is left out unless it's named. The values are thermal means at 295 K over the interpolated bands' Fermi surface, of both spins. ρλ is the resistivity times the mean free path if every state has the same path, and at equal specularity and reflection a lower one usually means that walls and grain boundaries cost less. Its mean is that of the mean conductivity. The ballistic conductance is per area of the named plane. Sheets are counted in the double-zone scheme where the space group sticks bands together. A separate HSE06 run did search for a lower state, and the doubts give its result. These values have no lab check of their own.", "conventional_cell_by_method": {"r²SCAN": {"a_A": 5.987}, "PBEsol": {"a_A": 5.9588}, "RPBE": {"a_A": 6.1123}}, "primitive_cell_in_r²SCAN": {"vectors_A": [[0.0, 2.9935, 2.9935], [2.9935, 0.0, 2.9935], [2.9935, 2.9935, 0.0]], "fractional_sites": [["Sc", 0.0, 0.0, 0.0], ["Ni", 0.25, 0.25, 0.25], ["Ni", 0.75, 0.75, 0.75], ["Ga", 0.5, 0.5, 0.5]]}, "doubts": ["Some of these results are doubtful; see the notes after them."], "by_method": {"r²SCAN": {"rho_lambda_1e-16_ohm_m2": 8.72, "ballistic_conductance_1e15_S_m2": {"(001)": 0.759, "(110)": 0.866, "(111)": 0.935, "mean over all planes": 0.861}, "area_of_both_spins_per_A2": 35.1, "mean_speed_1e5_m_s": 5.16, "states_per_eV_and_atom": 0.577}, "PBEsol": {"rho_lambda_1e-16_ohm_m2": 8.64, "ballistic_conductance_1e15_S_m2": {"(001)": 0.765, "(110)": 0.873, "(111)": 0.944, "mean over all planes": 0.868}, "area_of_both_spins_per_A2": 35.4, "mean_speed_1e5_m_s": 5.04, "states_per_eV_and_atom": 0.588}, "RPBE": {"rho_lambda_1e-16_ohm_m2": 8.97, "ballistic_conductance_1e15_S_m2": {"(001)": 0.751, "(110)": 0.842, "(111)": 0.904, "mean over all planes": 0.837}, "area_of_both_spins_per_A2": 34.1, "mean_speed_1e5_m_s": 4.93, "states_per_eV_and_atom": 0.626}, "r²SCAN with spin–orbit coupling": {"rho_lambda_1e-16_ohm_m2": 8.76, "ballistic_conductance_1e15_S_m2": {"(001)": 0.756, "(110)": 0.862, "(111)": 0.931, "mean over all planes": 0.856}, "area_of_both_spins_per_A2": 34.9, "mean_speed_1e5_m_s": 5.14, "states_per_eV_and_atom": 0.577}, "LAK": {"rho_lambda_1e-16_ohm_m2": 8.79, "ballistic_conductance_1e15_S_m2": {"(001)": 0.743, "(110)": 0.858, "(111)": 0.932, "mean over all planes": 0.854}, "area_of_both_spins_per_A2": 34.8, "mean_speed_1e5_m_s": 4.94, "states_per_eV_and_atom": 0.598}, "TASK": {"rho_lambda_1e-16_ohm_m2": 8.73, "ballistic_conductance_1e15_S_m2": {"(001)": 0.758, "(110)": 0.864, "(111)": 0.933, "mean over all planes": 0.859}, "area_of_both_spins_per_A2": 35.0, "mean_speed_1e5_m_s": 5.49, "states_per_eV_and_atom": 0.541}, "HSE06": {"rho_lambda_1e-16_ohm_m2": 8.57, "ballistic_conductance_1e15_S_m2": {"(001)": 0.784, "(110)": 0.879, "(111)": 0.945, "mean over all planes": 0.875}, "area_of_both_spins_per_A2": 35.7, "mean_speed_1e5_m_s": 6.83, "states_per_eV_and_atom": 0.442}}, "mean_rho_lambda": {"range_across_methods_as_percent_of_their_mean": 4.5, "over_copper's_in_the_same_functional": {"r²SCAN": 1.33, "PBEsol": 1.32, "RPBE": 1.3, "r²SCAN with spin–orbit coupling": 1.33, "LAK": 1.33, "TASK": 1.33, "HSE06": 1.3}}, "sheets_in_r²SCAN_at_0_K_with_at_least_1_percent_of_the_area": [{"copies": 1, "form": "open", "percent_of_the_area": 56.0, "mean_speed_1e5_m_s": 5.28}, {"copies": 1, "form": "open", "percent_of_the_area": 42.0, "mean_speed_1e5_m_s": 4.98}, {"copies": 1, "form": "closed, around holes", "percent_of_the_area": 1.8, "mean_speed_1e5_m_s": 5.19}], "percent_of_the_projected_states_within_0.1_eV_of_the_Fermi_level_in_r²SCAN": {"Sc s": 1, "Sc d": 20, "Ni s": 4, "Ni p": 3, "Ni d": 52, "Ga s": 2, "Ga p": 18}, "notes_on_the_results": {"doubts": ["In HSE06 the program warned of a possible lower state, with a gap or unpaired spins, though true metals can get that warning too. A search of the primitive cell found one 40 meV an atom lower, with moments of up to 0.67 µB and a lower symmetry than the crystal's. All other HSE06 values here are of the higher state. In HSE06 the lower one's mean ρλ is 14e-16 Ω m², or 1.63 times the higher one's. Hybrids tend to overstate metals' magnetism, and no finer mesh was tried, so the real crystal may have no such state."]}, "run_times": ["r²SCAN relaxation of the crystal, with a search for lower electronic states, in the DFT code (4 atoms): 34 s on 32 vCPUs (AMD EPYC).", "PBEsol relaxation of the crystal, with a search for lower electronic states, in the DFT code (4 atoms): 18 s on 32 vCPUs (AMD EPYC).", "RPBE relaxation of the crystal, with a search for lower electronic states, in the DFT code (4 atoms): 17 s on 32 vCPUs (AMD EPYC).", "r²SCAN Fermi surface, in the DFT code (4 atoms): 29 s on 16 vCPUs (Intel Xeon).", "PBEsol Fermi surface, in the DFT code (4 atoms): 5 s on 16 vCPUs (AMD EPYC).", "RPBE Fermi surface, in the DFT code (4 atoms): 8 s on 16 vCPUs (Intel Xeon 6975P-C).", "r²SCAN with spin–orbit coupling Fermi surface, in the DFT code (4 atoms): 19 s on 16 vCPUs (Intel Xeon 6975P-C).", "LAK Fermi surface, in the DFT code (4 atoms): 12 s on 16 vCPUs (Intel Xeon 6975P-C).", "TASK Fermi surface, in the DFT code (4 atoms): 11 s on 16 vCPUs (Intel Xeon).", "HSE06 Fermi surface, in the DFT code (4 atoms): 13 s on 16 vCPUs (AMD EPYC).", "HSE06 Fermi surface after a search for lower electronic states, in the DFT code (4 atoms): 305 s on 16 vCPUs (Intel Xeon 6975P-C)."]}